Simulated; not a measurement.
{"series": "Pairs of an interstitial Li with a defect on a site of Si in silicon, at the charge 0", "what_changes": "the partner", "about": "These values are gathered from the members' own records, and the series may have further members that aren't given here. A pair of members is compared in the methods that have both. The methods disagree on it if two put it in opposite orders, each by more than any stated margin, and it's otherwise too close to tell if one is within that margin. Signs are counted likewise. A percentage is null where the mean size is within the margin. Agreement between methods doesn't show that they're right.", "quantities": [{"quantity": "the relaxation volume, in Å³", "methods_and_checks": ["Plane-wave PAW DFT, from supercells' stresses, with each method on its own lattice. Against measurements, and as a share of their mean size, HSE06 missed the volumes of 12 dopants in Si, Ge, GaAs and diamond by 20% on average, the pressure shifts of 16 levels in Si, Ge, GaAs and InP by 19%, and the traceless dipoles of 6 defects in Si and diamond by 26%, with every clear sign right. Most of those levels' shifts are largely the band's own. No other host was checked, and so no oxide or nitride."], "members": [{"member": "Al on a site of Si", "HSE06": 10.6, "DD-r²SCAN": 10.8, "r²SCAN": 10.8}, {"member": "Au on a site of Si", "HSE06": 8.9, "DD-r²SCAN": 8.8, "r²SCAN": 8.9}, {"member": "B on a site of Si", "HSE06": -11.7, "DD-r²SCAN": -11.3, "r²SCAN": -11.3}, {"member": "Ga on a site of Si", "HSE06": 8.8, "DD-r²SCAN": 8.4, "r²SCAN": 8.5}, {"member": "In on a site of Si", "HSE06": 16.8, "DD-r²SCAN": 16.8, "r²SCAN": 17.0}, {"member": "Pt on a site of Si", "HSE06": 4.1, "DD-r²SCAN": 4.3, "r²SCAN": 4.5}, {"member": "Zn on a site of Si", "HSE06": 8.3, "DD-r²SCAN": 7.5, "r²SCAN": 7.2}], "agreement": {"margin": 0.7, "all methods": {"on_each_member's_sign": {"agree": 7, "disagree": 0}, "on_each_pair's_order": {"agree": 18, "disagree": 0, "too_close_to_tell": 3}}, "DD-r²SCAN against HSE06": {"on_each_member's_sign": {"agree": 7, "disagree": 0}, "on_each_pair's_order": {"agree": 18, "disagree": 0, "too_close_to_tell": 3}, "mean_difference": -0.0714, "mean_absolute_difference_as_percent_of_the_mean_size": 3.0, "mean_absolute_difference_in_changes_between_members_as_percent_of_their_mean_size": 5.1}, "r²SCAN against HSE06": {"on_each_member's_sign": {"agree": 7, "disagree": 0}, "on_each_pair's_order": {"agree": 18, "disagree": 0, "too_close_to_tell": 3}, "mean_difference": -0.0286, "mean_absolute_difference_as_percent_of_the_mean_size": 3.8, "mean_absolute_difference_in_changes_between_members_as_percent_of_their_mean_size": 6.2}}}]}